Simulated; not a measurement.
{"series": "H at the Σ11 (113)[1-10] symmetric tilt boundary of fcc metals", "what_changes": "the host", "about": "These values are gathered from the members' own records, and the series may have further members that aren't given here. A pair of members is compared in the methods that have both. The methods disagree on it if two put it in opposite orders, each by more than any stated margin, and it's otherwise too close to tell if one is within that margin. Signs are counted likewise. A percentage is null where the mean size is within the margin. Agreement between methods doesn't show that they're right.", "quantities": [{"quantity": "segregation energy, in eV: the guest's lowest form at the boundary less its lowest in the bulk, so negative where it's bound", "methods_and_checks": ["r²SCAN relaxations, from a learned potential's search, with the other methods as single points on those structures, scaled to their own lattices. They're at 0 K, with one guest in a small periodic cell. In our tests on 14 cases in metals, twice the area moved the lowest segregation energy by 0.04 eV on average (6% of the mean size, and at most 0.20 eV), and the change in the work of separation by 0.05 eV on average (5% of the mean size, and at most 0.39 eV). Harder searches on other potentials found a form over 0.05 eV lower, in the bulk or at the boundary, in none of 40 random cases, and on the faces in 1 of 40. This sort missed its lab check, of segregation energies in metals. Differences between guests' enthalpies in one metal were off by 0.43 eV, or 139% of their measured size. The median of three of our higher-energy boundaries stood for a polycrystal. Ours is the lowest site's energy at 0 K, while a measurement is made hot, and averages over many sites."], "members": [{"member": "Al", "r²SCAN": -0.24, "PBEsol": -0.14, "RPBE": -0.17}, {"member": "Cu", "r²SCAN": -0.11, "PBEsol": -0.1, "RPBE": -0.08}, {"member": "Rh", "r²SCAN": -0.17, "PBEsol": -0.18, "RPBE": -0.15}, {"member": "Ag", "r²SCAN": -0.08, "PBEsol": -0.09, "RPBE": -0.06}, {"member": "Ir", "r²SCAN": -0.43, "PBEsol": -0.38, "RPBE": -0.39}, {"member": "Au", "r²SCAN": -0.24, "PBEsol": -0.23, "RPBE": -0.21}], "agreement": {"margin": 0.05, "all methods": {"on_each_member's_sign": {"agree": 6, "disagree": 0}, "on_each_pair's_order": {"agree": 9, "disagree": 0, "too_close_to_tell": 6}}, "PBEsol against r²SCAN": {"on_each_member's_sign": {"agree": 6, "disagree": 0}, "on_each_pair's_order": {"agree": 9, "disagree": 0, "too_close_to_tell": 6}, "mean_difference": 0.025, "mean_absolute_difference_as_percent_of_the_mean_size": 15.0, "mean_absolute_difference_in_changes_between_members_as_percent_of_their_mean_size": 33.0}, "RPBE against r²SCAN": {"on_each_member's_sign": {"agree": 6, "disagree": 0}, "on_each_pair's_order": {"agree": 12, "disagree": 0, "too_close_to_tell": 3}, "mean_difference": 0.035, "mean_absolute_difference_as_percent_of_the_mean_size": 16.5, "mean_absolute_difference_in_changes_between_members_as_percent_of_their_mean_size": 14.0}}}, {"quantity": "change in the ideal work of separation, in eV for each guest, when the boundary is parted into two free faces, with the guest in its lowest form on or just under either face", "methods_and_checks": ["r²SCAN relaxations, from a learned potential's search, with the other methods as single points on those structures, scaled to their own lattices. They're at 0 K, with one guest in a small periodic cell. In our tests on 14 cases in metals, twice the area moved the lowest segregation energy by 0.04 eV on average (6% of the mean size, and at most 0.20 eV), and the change in the work of separation by 0.05 eV on average (5% of the mean size, and at most 0.39 eV). Harder searches on other potentials found a form over 0.05 eV lower, in the bulk or at the boundary, in none of 40 random cases, and on the faces in 1 of 40. This sort passed its lab check, of the sign of a guest's effect on cohesion in metals. Most of those measurements are loose, and the size of the change is unchecked."], "members": [{"member": "Al", "r²SCAN": -0.56, "PBEsol": -0.5, "RPBE": -0.56}, {"member": "Cu", "r²SCAN": -0.67, "PBEsol": -0.58, "RPBE": -0.57}, {"member": "Rh", "r²SCAN": -0.74, "PBEsol": -0.63, "RPBE": -0.64}, {"member": "Ag", "r²SCAN": -0.49, "PBEsol": -0.38, "RPBE": -0.44}, {"member": "Ir", "r²SCAN": -1.45, "PBEsol": -1.38, "RPBE": -1.32}, {"member": "Au", "r²SCAN": -0.7, "PBEsol": -0.72, "RPBE": -0.6}], "agreement": {"margin": 0.05, "all methods": {"on_each_member's_sign": {"agree": 6, "disagree": 0}, "on_each_pair's_order": {"agree": 10, "disagree": 0, "too_close_to_tell": 5}}, "PBEsol against r²SCAN": {"on_each_member's_sign": {"agree": 6, "disagree": 0}, "on_each_pair's_order": {"agree": 12, "disagree": 0, "too_close_to_tell": 3}, "mean_difference": 0.07, "mean_absolute_difference_as_percent_of_the_mean_size": 10.0, "mean_absolute_difference_in_changes_between_members_as_percent_of_their_mean_size": 15.3}, "RPBE against r²SCAN": {"on_each_member's_sign": {"agree": 6, "disagree": 0}, "on_each_pair's_order": {"agree": 11, "disagree": 0, "too_close_to_tell": 4}, "mean_difference": 0.08, "mean_absolute_difference_as_percent_of_the_mean_size": 10.4, "mean_absolute_difference_in_changes_between_members_as_percent_of_their_mean_size": 14.9}}}]}